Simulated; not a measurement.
{"material": "Cmcm Ca₃VN₃(100) on Ia-3 Ho₂O₃(100)", "family": "junctions of semiconductors and insulators", "design": {"substrate": "Ho2O3", "film": "Ca3VN3", "fit": 1}, "method": "One abrupt interface between two stoichiometric slabs in vacuum, at 0 K, with the film strained to the substrate. Indices are on the axes of each space group's standard setting. Each crystal was relaxed beforehand in r²SCAN+rVV10 in VASP. The learned potential PET-MAD ranked its faces and endings, and with D3 chose the arrangement, and but for magnetic metals and some other magnets set the film's thinning and inner displacements and each slab's far face, which DFT holds as they are. r²SCAN+rVV10 in our DFT code (PAW, 480 eV, dipole correction) relaxed up to 6 Å on each side of the interface, and the same atoms of each slab alone, for up to three pairs of endings. The values are those of the pair with the highest work of separation less the cost of its two cuts, which is the potential's less what the bare slabs gain in DFT. Band edges are those of the unstrained bulk crystals in HSE06, plus any spin–orbit shift from r²SCAN in VASP, lined up by the atoms' potentials in each slab's middle, and followed to the interface along any field there.", "check_against_measurements": {"summary": "The valence offsets were compared with published measurements on 103 pairs, whatever face was measured, and the conduction offsets on 40, many of them derived from measured gaps. They were 0.91 and 0.93 eV off (root mean square). Half of the valence offsets were within 0.38 eV, but 19 missed by over 1 eV, and the worst by 3.9 eV. Sorted afterwards, those with a face that is said to be made neutral by a partly filled plane, or with a warning of a field, did no better than predicting no change, and those with a gap of over 6 eV were about 1.2 eV off. The work and the dipole are unchecked. About a fifth of the library was added after this comparison: most of its magnets, ordered alloys and semimetals, every crystal of over 24 atoms, and those with Pr, Nd or a noble gas.", "properties": {"valence offset": {"bar": "missed, with a mean error in a change of 0.92 eV, against a bar of 0.35 and 1.76 for predicting no change", "least_change_taken_as_resolved": "0.95 eV"}, "conduction offset": {"bar": "missed, with a mean error in a change of 0.70 eV, against a bar of 0.35 and 1.42 for predicting no change", "least_change_taken_as_resolved": "0.95 eV"}}}, "known_limit": "Where our DFT code holds a lanthanide's 4f shell in the core, it uses pslibrary's PAW files with an added f projector. That projector was set by agreement with VASP, so a repeat in VASP isn't wholly independent.", "warnings": ["The 4f electrons of Ho are held in the core, as for a trivalent atom, by pslibrary's PAW files with an added f projector that was set by agreement with VASP.", "Only those faces of Ho₂O₃ that have small cells were tried, so it may have one of lower energy.", "Nothing tests how far the two crystals would react in time, or whether this interface could be grown. Other faces, endings or oxygen contents can give very different values."], "caution": "Some of these results are doubtful; see the notes after them.", "substrate": {"formula": "Ho2O3", "space_group": "Ia-3", "lattice_lengths_A": [10.5, 10.5, 10.5], "face": "(100)", "cells_in_the_ending": 1, "outer_planes_before_relaxing": "O₂, Ho₂ at 1.3 Å, Ho₂ at 1.6 Å, O₆ at 2.4 Å (the cut goes through a plane of O₈, and leaves it partly filled, with O₂)", "on_the_relaxed_bare_face": "each element's outermost atom lies at a depth of 0.0 Å for O and 1.1 Å for Ho", "hse06_gap_eV": 5.54, "r2scan_rvv10_gap_without_spin_orbit_coupling_eV": 4.48, "spin_orbit_coupling_included": true, "bare_ionisation_energy_eV": 7.54, "bare_electron_affinity_eV": 2.01}, "film": {"formula": "Ca3VN3", "space_group": "Cmcm", "lattice_lengths_A": [8.495, 10.317, 5.046], "face": "(100)", "cells_in_the_ending": 1, "outer_planes_before_relaxing": "Ca₂N₂, Ca₂V₂N₂ at 1.8 Å", "on_the_relaxed_bare_face": "each element's outermost atom lies at a depth of 0.0 Å for Ca, 0.2 Å for N and 1.8 Å for V", "note": "The lattice lengths are the unstrained crystal's, and the bare levels the strained film's.", "hse06_gap_eV": 1.91, "r2scan_rvv10_gap_without_spin_orbit_coupling_eV": 1.05, "spin_orbit_coupling_included": false, "bare_ionisation_energy_eV": 2.89, "bare_electron_affinity_eV": 0.98}, "fit": "2 cells of Ca₃VN₃(100) on 1 of Ho₂O₃(100), with [010] along [001], in 110.2 Å² and 328 atoms; the film is strained by +4.0% and +1.8% in the plane and −1.5% along its normal", "values": {"valence_offset_eV": 2.91, "conduction_offset_eV": -0.72, "work_of_separation_J_per_m2": 2.11, "shortest_distance_across_A": 2.13, "interface_dipole_eV": -1.74, "alignment": "straddling (type I), with the lower conduction edge in Ca₃VN₃ and the higher valence edge in Ca₃VN₃"}, "standard_errors": {"work_of_separation_J_per_m2": 0.01, "valence_offset_eV": 0.02, "conduction_offset_eV": 0.02, "interface_dipole_eV": 1.04, "shortest_distance_across_A": 0.05}, "definitions": {"valence_offset_eV": "The film's valence edge less the substrate's.", "conduction_offset_eV": "The film's conduction edge less the substrate's.", "work_of_separation_J_per_m2": "The energy to part the interface into two relaxed slabs, with the film still strained.", "shortest_distance_across_A": "The shortest distance between an atom of the substrate and one of the film.", "interface_dipole_eV": "How far joining raises the film's levels against the substrate's, from where a common vacuum level puts them.", "standard_errors": "Rough allowances for tied endings, a field in a slab, charge in r²SCAN's bands or a semimetal's gap on the k-mesh. They aren't statistical, and leave out the method's own error."}, "search": ["the learned potential PET-MAD, with D3's dispersion, relaxed 48 placings of 2 pairs of endings, and has a work of separation of 2.15 J/m² for this one", "Ho₂O₃ ends, before relaxing and in one cell of its face, in O₂, Ho₂ at 1.3 Å, Ho₂ at 1.6 Å, O₆ at 2.4 Å (the cut goes through a plane of O₈, and leaves it partly filled, with O₂)", "Ca₃VN₃ ends, before relaxing and in one cell of its face, in Ca₂N₂, Ca₂V₂N₂ at 1.8 Å", "the potential has no spin, and was given Y in place of Ho"], "other_endings": ["in the same DFT with Ho₂O₃ ending in O, Ho₂ at 1.3 Å, Ho₂ at 1.6 Å, O₇ at 2.5 Å (the cut goes through a plane of O₈, and leaves it partly filled, with O), which ranks 0.14 J/m² behind: valence offset +2.95 eV, conduction offset −0.68 eV, dipole +0.33 eV and work of separation 2.13 J/m², with a bare ionisation energy of 5.51 eV for Ho₂O₃ and Ca–O nearest across (its joined cell's furthest atom, of Ca, moved 4.04 Å; less sure, for a field in a slab, states deep in a bare slab's gap, a rearranged joined cell, a rearranged bare slab and the start of a reaction or of mixing)", "another pair of endings ties with the first, in this ranking or in the potential's alone, so its values could have come first"], "bonding": "shortest distance across 2.13 Å (Ca–O, the film's atom first); contacts within 1.17 times their covalent radii and 0.7 Å of both atoms' shortest: Ca–O 10.0 per nm² at 2.13–2.83 Å, N–Ho 7.3 per nm² at 2.34–3.01 Å, V–Ho 2.7 per nm² at 3.00–3.06 Å", "structure": {"cell_A": [[10.5, 0.0, 0.0], [0.0, 10.5, 0.0], [0.0, 0.0, 60.48]], "symbols": "O O Ho Ho Ho Ho O O O O O O O O O O Ho Ho Ho Ho Ho Ho Ho Ho O O O O O O O O O O O O Ho Ho Ho Ho Ho Ho Ho Ho O O O O O O O O O O O O Ho Ho Ho Ho Ho Ho Ho Ho O O O O O O O O O O O O Ho Ho Ho Ho Ho Ho Ho Ho O O O O O O O O O O O O Ho Ho Ho Ho Ho Ho Ho Ho O O O O O O O O O O O O Ho Ho Ho Ho Ho Ho Ho Ho O O O O O O O O O O O O Ho Ho Ho Ho Ho Ho Ho Ho O O O O O O O O O O Ho Ho Ho Ho O O Ca Ca N N Ca Ca V V N N N N Ca Ca Ca Ca N N Ca Ca V V N N N N Ca Ca Ca Ca N N Ca Ca V V N N N N Ca Ca Ca Ca N N Ca Ca V V N N N N Ca Ca Ca Ca N N Ca Ca V V N N N N Ca Ca Ca Ca N N Ca Ca V V N N N N Ca Ca Ca Ca N N Ca Ca V V N N N N Ca Ca Ca Ca N N Ca Ca V V N N N N Ca Ca Ca Ca N N Ca Ca V V N N N N Ca Ca Ca Ca N N Ca Ca V V N N N N Ca Ca Ca Ca N N Ca Ca V V N N N N Ca Ca Ca Ca N N Ca Ca V V N N N N Ca Ca", "substrate_atoms": 160, "positions_from_the_learned_potential_A": [[8.85, 6.67, 6.6], [3.6, 9.08, 6.6], [4.66, 7.72, 7.77], [9.91, 8.03, 7.77], [2.77, 10.4, 8.04], [8.02, 5.36, 8.04], [1.24, 8.83, 8.78], [9.36, 3.8, 8.91], [6.49, 6.92, 8.79], [4.11, 1.45, 8.91], [3.59, 6.32, 8.97], [8.84, 9.43, 8.97], [6.58, 4.08, 9.31], [1.33, 1.18, 9.31], [9.35, 6.61, 9.36], [4.09, 9.14, 9.36], [7.81, 7.96, 10.33], [7.98, 2.77, 10.26], [2.74, 2.49, 10.26], [2.55, 7.79, 10.33], [5.15, 0.3, 10.4], [10.4, 4.95, 10.39], [0.03, 10.23, 10.27], [5.27, 5.52, 10.27], [9.38, 1.3, 11.39], [4.13, 3.96, 11.4], [6.36, 9.26, 11.43], [1.11, 6.5, 11.43], [3.66, 1.14, 11.73], [1.59, 9.36, 11.71], [6.84, 6.39, 11.71], [8.91, 4.12, 11.73], [3.96, 6.82, 11.84], [6.53, 1.61, 11.63], [9.21, 8.94, 11.84], [1.27, 3.64, 11.63], [2.63, 5.23, 12.63], [7.88, 0.02, 12.63], [10.2, 2.61, 12.97], [0.32, 7.91, 12.99], [5.57, 7.84, 12.99], [4.94, 2.64, 12.97], [7.87, 5.25, 13.35], [2.62, 0.0, 13.35], [6.51, 3.66, 14.15], [3.98, 8.91, 14.15], [1.26, 1.59, 14.15], [9.23, 6.84, 14.15], [6.84, 9.36, 14.27], [8.91, 1.14, 14.27], [3.66, 4.11, 14.27], [1.59, 6.39, 14.27], [1.14, 9.23, 14.6], [6.39, 6.51, 14.6], [4.11, 1.26, 14.6], [9.36, 3.98, 14.6], [2.62, 2.62, 15.63], [2.62, 7.87, 15.63], [7.87, 7.87, 15.63], [7.87, 2.62, 15.63], [0.0, 5.59, 15.63], [5.25, 10.16, 15.63], [5.25, 4.91, 15.63], [0.0, 0.34, 15.63], [4.11, 6.51, 16.67], [9.36, 9.23, 16.67], [1.14, 3.98, 16.67], [6.39, 1.26, 16.67], [8.91, 6.39, 16.99], [6.84, 4.11, 16.99], [1.59, 1.14, 16.99], [3.66, 9.36, 16.99], [9.23, 1.59, 17.12], [1.26, 6.84, 17.12], [3.98, 3.66, 17.12], [6.51, 8.91, 17.12], [7.87, 0.0, 17.92], [2.62, 5.25, 17.92], [4.91, 7.87, 18.26], [5.59, 2.62, 18.26], [0.34, 2.62, 18.26], [10.16, 7.87, 18.26], [2.62, 0.0, 18.6], [7.87, 5.25, 18.6], [1.26, 8.91, 19.4], [9.23, 3.66, 19.4], [6.51, 6.84, 19.4], [3.98, 1.59, 19.4], [1.59, 4.11, 19.52], [3.66, 6.39, 19.52], [8.91, 9.36, 19.52], [6.84, 1.14, 19.52], [6.39, 3.98, 19.85], [1.14, 1.26, 19.85], [9.36, 6.51, 19.85], [4.11, 9.23, 19.85], [7.87, 7.87, 20.88], [7.87, 2.62, 20.88], [2.62, 2.62, 20.88], [2.62, 7.87, 20.88], [5.25, 0.34, 20.88], [0.0, 4.91, 20.88], [0.0, 10.16, 20.88], [5.25, 5.59, 20.88], [9.36, 1.26, 21.92], [4.11, 3.98, 21.92], [6.39, 9.23, 21.92], [1.14, 6.51, 21.92], [3.66, 1.14, 22.24], [1.59, 9.36, 22.24], [6.84, 6.39, 22.24], [8.91, 4.11, 22.24], [3.98, 6.84, 22.37], [6.51, 1.59, 22.37], [9.23, 8.91, 22.37], [1.26, 3.66, 22.37], [2.61, 5.23, 23.16], [7.9, 0.03, 23.17], [10.15, 2.62, 23.54], [0.31, 7.86, 23.51], [5.58, 7.91, 23.47], [4.94, 2.64, 23.51], [7.92, 5.29, 23.85], [2.62, 10.47, 23.85], [6.54, 3.74, 24.63], [3.98, 8.91, 24.81], [1.25, 1.57, 24.7], [9.28, 6.87, 24.77], [6.85, 9.4, 24.77], [8.89, 1.12, 24.85], [3.64, 4.09, 24.86], [1.59, 6.33, 24.8], [1.1, 9.2, 25.16], [6.44, 6.63, 25.08], [4.13, 1.25, 25.13], [9.37, 3.97, 25.18], [2.56, 2.52, 26.1], [2.55, 7.74, 26.12], [7.87, 7.96, 26.22], [7.8, 2.64, 26.22], [0.01, 5.5, 26.27], [5.38, 10.18, 26.1], [5.2, 5.17, 26.01], [10.48, 0.27, 26.31], [4.07, 6.64, 27.24], [9.31, 9.26, 27.66], [1.47, 4.05, 27.21], [6.42, 1.26, 27.13], [8.63, 6.4, 27.54], [1.69, 1.03, 27.56], [9.34, 1.65, 27.65], [1.21, 6.9, 27.56], [6.27, 4.1, 27.45], [6.44, 8.95, 27.63], [7.66, 0.22, 28.59], [10.2, 7.53, 28.8], [7.65, 4.92, 28.94], [0.36, 2.87, 28.72], [10.05, 4.92, 29.13], [7.6, 2.75, 29.32], [10.24, 7.9, 53.88], [8.16, 0.01, 53.87], [8.03, 7.89, 53.6], [10.37, 10.49, 53.6], [5.0, 0.03, 52.0], [2.89, 7.91, 52.0], [0.82, 0.03, 52.1], [7.08, 7.9, 52.1], [2.63, 0.01, 52.01], [5.27, 7.89, 52.01], [0.02, 0.03, 50.47], [7.87, 7.9, 50.47], [8.03, 0.03, 50.33], [10.37, 7.91, 50.34], [5.16, 7.91, 49.67], [2.74, 0.03, 49.67], [2.67, 7.9, 49.55], [5.22, 0.03, 49.55], [10.33, 0.03, 47.95], [8.07, 7.91, 47.95], [6.03, 0.04, 47.95], [1.87, 7.9, 47.95], [7.85, 0.01, 47.94], [0.04, 7.91, 47.94], [5.24, 0.03, 46.32], [2.66, 7.9, 46.32], [2.76, 0.02, 46.17], [5.14, 7.92, 46.17], [10.39, 7.92, 45.54], [8.02, 0.02, 45.54], [7.91, 7.9, 45.39], [10.5, 0.03, 45.39], [5.08, 0.03, 43.76], [2.82, 7.91, 43.76], [0.78, 0.04, 43.76], [7.12, 7.9, 43.76], [2.6, 0.01, 43.76], [5.29, 7.91, 43.76], [10.49, 0.03, 42.14], [7.91, 7.9, 42.14], [8.01, 0.02, 41.98], [10.39, 7.92, 41.99], [5.14, 7.92, 41.36], [2.77, 0.02, 41.36], [2.66, 7.9, 41.2], [5.25, 0.03, 41.21], [10.33, 0.03, 39.58], [8.07, 7.91, 39.58], [6.03, 0.04, 39.58], [1.87, 7.9, 39.58], [7.85, 0.01, 39.58], [0.04, 7.91, 39.58], [5.24, 0.03, 37.96], [2.66, 7.9, 37.96], [2.76, 0.02, 37.8], [5.14, 7.92, 37.8], [10.39, 7.92, 37.18], [8.02, 0.02, 37.18], [7.91, 7.9, 37.02], [10.5, 0.03, 37.03], [5.08, 0.03, 35.4], [2.82, 7.91, 35.4], [0.78, 0.04, 35.4], [7.12, 7.9, 35.4], [2.6, 0.01, 35.4], [5.29, 7.91, 35.4], [10.48, 0.04, 33.77], [8.0, 7.92, 33.82], [8.03, 0.02, 33.66], [10.45, 7.88, 33.62], [5.0, 7.93, 32.98], [2.78, 0.04, 33.0], [2.55, 7.93, 32.87], [5.24, 0.0, 32.9], [10.32, 0.02, 31.33], [8.01, 7.9, 31.49], [6.06, 0.0, 31.28], [1.81, 8.0, 31.22], [7.9, 10.45, 31.15], [10.44, 7.89, 31.12], [5.27, 0.2, 29.74], [2.65, 8.45, 29.78], [2.9, 0.3, 29.35], [4.98, 7.93, 29.12], [10.24, 2.65, 53.88], [8.16, 5.26, 53.87], [8.03, 2.64, 53.6], [10.37, 5.24, 53.6], [5.0, 5.28, 52.0], [2.89, 2.66, 52.0], [0.82, 5.28, 52.1], [7.08, 2.65, 52.1], [2.63, 5.26, 52.01], [5.27, 2.64, 52.01], [0.02, 5.28, 50.47], [7.87, 2.65, 50.47], [8.03, 5.28, 50.33], [10.37, 2.66, 50.34], [5.16, 2.66, 49.67], [2.74, 5.28, 49.67], [2.67, 2.65, 49.55], [5.22, 5.28, 49.55], [10.33, 5.28, 47.95], [8.07, 2.66, 47.95], [6.03, 5.29, 47.95], [1.87, 2.65, 47.95], [7.85, 5.26, 47.94], [0.04, 2.66, 47.94], [5.24, 5.28, 46.32], [2.66, 2.65, 46.32], [2.76, 5.27, 46.17], [5.14, 2.67, 46.17], [10.39, 2.67, 45.54], [8.02, 5.27, 45.54], [7.91, 2.65, 45.39], [10.5, 5.28, 45.39], [5.08, 5.28, 43.76], [2.82, 2.66, 43.76], [0.78, 5.29, 43.76], [7.12, 2.65, 43.76], [2.6, 5.26, 43.76], [5.29, 2.66, 43.76], [10.49, 5.28, 42.14], [7.91, 2.65, 42.14], [8.01, 5.27, 41.98], [10.39, 2.67, 41.99], [5.14, 2.67, 41.36], [2.77, 5.27, 41.36], [2.66, 2.65, 41.2], [5.25, 5.28, 41.21], [10.33, 5.28, 39.58], [8.07, 2.66, 39.58], [6.03, 5.29, 39.58], [1.87, 2.65, 39.58], [7.85, 5.26, 39.58], [0.04, 2.66, 39.58], [5.24, 5.28, 37.96], [2.66, 2.65, 37.96], [2.76, 5.27, 37.8], [5.14, 2.67, 37.8], [10.39, 2.67, 37.18], [8.02, 5.27, 37.18], [7.91, 2.65, 37.02], [10.5, 5.28, 37.03], [5.08, 5.28, 35.4], [2.82, 2.66, 35.4], [0.78, 5.29, 35.4], [7.12, 2.65, 35.4], [2.6, 5.26, 35.4], [5.29, 2.66, 35.4], [10.48, 5.27, 33.78], [7.97, 2.63, 33.81], [8.07, 5.26, 33.7], [10.43, 2.63, 33.63], [5.09, 2.66, 32.98], [2.75, 5.31, 32.97], [2.68, 2.64, 32.94], [5.15, 5.33, 33.0], [10.31, 5.21, 31.28], [8.11, 2.59, 31.37], [5.99, 5.41, 31.41], [1.95, 2.66, 31.29], [7.82, 5.37, 31.32], [0.13, 2.52, 31.18], [5.3, 5.62, 29.85], [2.76, 2.83, 29.75], [2.86, 5.45, 28.84], [5.37, 2.59, 29.04]], "relaxed_positions_A": [[8.85, 6.67, 6.6], [3.6, 9.08, 6.6], [4.66, 7.72, 7.77], [9.91, 8.03, 7.77], [2.77, 10.4, 8.04], [8.02, 5.36, 8.04], [1.24, 8.83, 8.78], [9.36, 3.8, 8.91], [6.49, 6.92, 8.79], [4.11, 1.45, 8.91], [3.59, 6.32, 8.97], [8.84, 9.43, 8.97], [6.58, 4.08, 9.31], [1.33, 1.18, 9.31], [9.35, 6.61, 9.36], [4.09, 9.14, 9.36], [7.81, 7.96, 10.33], [7.98, 2.77, 10.26], [2.74, 2.49, 10.26], [2.55, 7.79, 10.33], [5.15, 0.3, 10.4], [10.4, 4.95, 10.39], [0.03, 10.23, 10.27], [5.27, 5.52, 10.27], [9.38, 1.3, 11.39], [4.13, 3.96, 11.4], [6.36, 9.26, 11.43], [1.11, 6.5, 11.43], [3.66, 1.14, 11.73], [1.59, 9.36, 11.71], [6.84, 6.39, 11.71], [8.91, 4.12, 11.73], [3.96, 6.82, 11.84], [6.53, 1.61, 11.63], [9.21, 8.94, 11.84], [1.27, 3.64, 11.63], [2.63, 5.23, 12.63], [7.88, 0.02, 12.63], [10.2, 2.61, 12.97], [0.32, 7.91, 12.99], [5.57, 7.84, 12.99], [4.94, 2.64, 12.97], [7.87, 5.25, 13.35], [2.62, 0.0, 13.35], [6.51, 3.66, 14.15], [3.98, 8.91, 14.15], [1.26, 1.59, 14.15], [9.23, 6.84, 14.15], [6.84, 9.36, 14.27], [8.91, 1.14, 14.27], [3.66, 4.11, 14.27], [1.59, 6.39, 14.27], [1.14, 9.23, 14.6], [6.39, 6.51, 14.6], [4.11, 1.26, 14.6], [9.36, 3.98, 14.6], [2.62, 2.62, 15.63], [2.62, 7.87, 15.63], [7.87, 7.87, 15.63], [7.87, 2.62, 15.63], [0.0, 5.59, 15.63], [5.25, 10.16, 15.63], [5.25, 4.91, 15.63], [0.0, 0.34, 15.63], [4.11, 6.51, 16.67], [9.36, 9.23, 16.67], [1.14, 3.98, 16.67], [6.39, 1.26, 16.67], [8.91, 6.39, 16.99], [6.84, 4.11, 16.99], [1.59, 1.14, 16.99], [3.66, 9.36, 16.99], [9.23, 1.59, 17.12], [1.26, 6.84, 17.12], [3.98, 3.66, 17.12], [6.51, 8.91, 17.12], [7.87, 0.0, 17.92], [2.62, 5.25, 17.92], [4.91, 7.87, 18.26], [5.59, 2.62, 18.26], [0.34, 2.62, 18.26], [10.16, 7.87, 18.26], [2.62, 0.0, 18.6], [7.87, 5.25, 18.6], [1.26, 8.91, 19.4], [9.23, 3.66, 19.4], [6.51, 6.84, 19.4], [3.98, 1.59, 19.4], [1.59, 4.11, 19.52], [3.66, 6.39, 19.52], [8.91, 9.36, 19.52], [6.84, 1.14, 19.52], [6.39, 3.98, 19.85], [1.14, 1.26, 19.85], [9.36, 6.51, 19.85], [4.11, 9.23, 19.85], [7.87, 7.87, 20.88], [7.87, 2.62, 20.88], [2.62, 2.62, 20.88], [2.62, 7.87, 20.88], [5.25, 0.34, 20.88], [0.0, 4.91, 20.88], [0.0, 10.16, 20.88], [5.25, 5.59, 20.88], [9.36, 1.26, 21.92], [4.11, 3.98, 21.92], [6.39, 9.23, 21.92], [1.14, 6.51, 21.92], [3.66, 1.14, 22.24], [1.59, 9.36, 22.24], [6.84, 6.39, 22.24], [8.91, 4.11, 22.24], [3.98, 6.84, 22.37], [6.51, 1.59, 22.37], [9.23, 8.91, 22.37], [1.26, 3.66, 22.37], [2.61, 5.22, 23.17], [7.9, 0.03, 23.15], [10.13, 2.63, 23.52], [0.31, 7.85, 23.54], [5.59, 7.91, 23.48], [4.92, 2.63, 23.51], [7.93, 5.31, 23.85], [2.62, 10.46, 23.86], [6.53, 3.76, 24.51], [3.97, 8.89, 24.76], [1.25, 1.57, 24.64], [9.26, 6.89, 24.79], [6.86, 9.41, 24.74], [8.9, 1.15, 24.75], [3.66, 4.07, 24.81], [1.56, 6.33, 24.77], [1.11, 9.2, 25.11], [6.45, 6.64, 25.06], [4.1, 1.24, 25.07], [9.37, 4.01, 25.1], [2.55, 2.51, 26.03], [2.55, 7.7, 26.08], [7.85, 7.99, 26.25], [7.81, 2.68, 26.11], [-0.04, 5.51, 26.32], [5.38, 10.18, 26.06], [5.24, 5.14, 25.96], [10.45, 0.33, 26.2], [4.01, 6.5, 27.14], [9.26, 9.41, 27.52], [1.43, 4.03, 27.05], [6.41, 1.29, 26.96], [8.74, 6.61, 27.67], [1.66, 1.03, 27.45], [9.34, 1.72, 27.49], [1.16, 6.9, 27.49], [6.59, 4.2, 27.23], [6.32, 8.92, 27.56], [7.61, 0.45, 28.55], [10.28, 7.85, 28.66], [7.83, 4.91, 28.87], [0.4, 2.79, 28.62], [10.07, 4.76, 28.96], [7.61, 2.7, 29.23], [10.29, 7.93, 53.77], [8.21, 0.04, 53.76], [8.08, 7.92, 53.49], [10.42, 10.52, 53.49], [5.05, 0.06, 51.89], [2.94, 7.94, 51.89], [0.87, 0.06, 51.99], [7.13, 7.93, 51.99], [2.68, 0.04, 51.9], [5.32, 7.92, 51.9], [0.07, 0.06, 50.36], [7.92, 7.93, 50.36], [8.08, 0.06, 50.22], [10.42, 7.94, 50.23], [5.21, 7.94, 49.56], [2.79, 0.06, 49.56], [2.72, 7.93, 49.44], [5.27, 0.06, 49.44], [10.38, 0.06, 47.84], [8.12, 7.93, 47.84], [6.08, 0.07, 47.84], [1.92, 7.93, 47.84], [7.9, 0.04, 47.83], [0.09, 7.94, 47.84], [5.29, 0.06, 46.21], [2.71, 7.92, 46.21], [2.81, 0.05, 46.06], [5.19, 7.95, 46.06], [10.44, 7.95, 45.43], [8.07, 0.05, 45.43], [7.96, 7.93, 45.28], [10.55, 0.06, 45.28], [5.13, 0.06, 43.65], [2.87, 7.93, 43.66], [0.83, 0.07, 43.65], [7.17, 7.93, 43.65], [2.65, 0.04, 43.65], [5.34, 7.94, 43.65], [10.54, 0.06, 42.03], [7.96, 7.92, 42.03], [8.06, 0.05, 41.88], [10.44, 7.95, 41.88], [5.19, 7.95, 41.25], [2.82, 0.05, 41.25], [2.71, 7.93, 41.09], [5.3, 0.06, 41.1], [10.38, 0.06, 39.47], [8.12, 7.93, 39.47], [6.08, 0.07, 39.47], [1.92, 7.93, 39.47], [7.9, 0.04, 39.47], [0.09, 7.94, 39.47], [5.29, 0.06, 37.85], [2.71, 7.92, 37.85], [2.81, 0.05, 37.69], [5.19, 7.95, 37.69], [10.44, 7.95, 37.07], [8.07, 0.05, 37.07], [7.96, 7.93, 36.91], [10.55, 0.06, 36.92], [5.13, 0.06, 35.29], [2.87, 7.93, 35.29], [0.83, 0.07, 35.29], [7.17, 7.93, 35.29], [2.65, 0.04, 35.29], [5.34, 7.94, 35.29], [10.52, 0.05, 33.67], [8.02, 7.96, 33.7], [8.04, 0.05, 33.57], [10.49, 7.91, 33.5], [5.08, 7.95, 32.86], [2.83, 0.05, 32.87], [2.59, 7.97, 32.69], [5.31, 0.05, 32.81], [10.36, 0.05, 31.28], [8.03, 7.94, 31.34], [6.09, 0.07, 31.17], [1.84, 8.02, 31.04], [7.94, 10.49, 31.04], [10.47, 7.93, 30.99], [5.33, 0.5, 29.65], [2.6, 8.45, 29.51], [3.0, 0.33, 29.24], [4.95, 7.71, 28.97], [10.29, 2.68, 53.77], [8.21, 5.29, 53.76], [8.08, 2.67, 53.49], [10.42, 5.27, 53.49], [5.05, 5.31, 51.89], [2.94, 2.69, 51.89], [0.87, 5.31, 51.99], [7.13, 2.68, 51.99], [2.68, 5.29, 51.9], [5.32, 2.67, 51.9], [0.07, 5.31, 50.36], [7.92, 2.68, 50.36], [8.08, 5.31, 50.22], [10.42, 2.69, 50.23], [5.21, 2.69, 49.56], [2.79, 5.31, 49.56], [2.72, 2.68, 49.44], [5.27, 5.31, 49.44], [10.38, 5.31, 47.84], [8.12, 2.68, 47.84], [6.08, 5.32, 47.84], [1.92, 2.68, 47.84], [7.9, 5.29, 47.83], [0.09, 2.69, 47.84], [5.29, 5.31, 46.21], [2.71, 2.68, 46.21], [2.81, 5.3, 46.06], [5.19, 2.7, 46.06], [10.44, 2.7, 45.43], [8.07, 5.3, 45.43], [7.96, 2.68, 45.28], [10.55, 5.31, 45.28], [5.13, 5.31, 43.65], [2.87, 2.68, 43.66], [0.83, 5.32, 43.65], [7.17, 2.68, 43.65], [2.65, 5.29, 43.65], [5.34, 2.69, 43.65], [10.54, 5.31, 42.03], [7.96, 2.68, 42.03], [8.06, 5.3, 41.88], [10.44, 2.7, 41.88], [5.19, 2.7, 41.25], [2.82, 5.3, 41.25], [2.71, 2.68, 41.09], [5.3, 5.31, 41.1], [10.38, 5.31, 39.47], [8.12, 2.68, 39.47], [6.08, 5.32, 39.47], [1.92, 2.68, 39.47], [7.9, 5.29, 39.47], [0.09, 2.69, 39.47], [5.29, 5.31, 37.85], [2.71, 2.68, 37.85], [2.81, 5.3, 37.69], [5.19, 2.7, 37.69], [10.44, 2.7, 37.07], [8.07, 5.3, 37.07], [7.96, 2.68, 36.91], [10.55, 5.31, 36.92], [5.13, 5.31, 35.29], [2.87, 2.68, 35.29], [0.83, 5.32, 35.29], [7.17, 2.68, 35.29], [2.65, 5.29, 35.29], [5.34, 2.69, 35.29], [10.54, 5.29, 33.66], [8.03, 2.67, 33.72], [8.1, 5.29, 33.59], [10.51, 2.68, 33.53], [5.15, 2.7, 32.86], [2.81, 5.32, 32.83], [2.71, 2.68, 32.81], [5.23, 5.35, 32.86], [10.36, 5.25, 31.13], [8.16, 2.6, 31.28], [6.08, 5.39, 31.27], [1.99, 2.67, 31.16], [7.92, 5.35, 31.21], [0.17, 2.51, 31.06], [5.38, 5.35, 29.67], [2.74, 2.92, 29.57], [2.64, 5.37, 28.67], [5.35, 2.88, 29.04]], "largest_force_eV_per_A": 0.028}, "notes_on_the_results": {"warnings": ["Ho₂O₃'s bare levels, and so the dipole, are those of its partly filled plane, and may be far from a real surface's. So may the line-up, where the crystals hardly bond.", "The joined cell has rearranged, moving an atom of Ho in Ho₂O₃ by 3.9 Å, and another search could end elsewhere."]}, "run_times": ["structure search with the learned potential PET-MAD and D3 (328 atoms): 1,477 s on 16 vCPUs (AMD EPYC).", "r²SCAN+rVV10 potentials and edges of a bulk crystal in our DFT code, 2 runs (14 to 40 atoms): 5 to 13 s each on 16 vCPUs (AMD EPYC, Intel Xeon).", "HSE06 band edges of a bulk crystal in our DFT code (40 atoms): 229 s on 60 vCPUs (Intel Xeon).", "HSE06 band edges of a bulk crystal in our DFT code (14 atoms): 10 s on 16 vCPUs (AMD EPYC).", "r²SCAN+rVV10 relaxation of a slab in our DFT code, 6 runs (160 to 328 atoms): 335 to 3,835 s each on 16 vCPUs (AMD EPYC).", "r²SCAN+rVV10 single point of a slab in our DFT code, 5 runs (160 to 328 atoms): 81 to 996 s each on 16 vCPUs (AMD EPYC, Intel Xeon)."]}